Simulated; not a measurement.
{"property": "how strain changes a point defect's energies", "host": "4H-SiC", "formula": "SiC", "defect": "Ga on a site of Si paired with P on a site of Si", "symbol": "Ga_Si–P_Si", "method": "Plane-wave PAW DFT, in a supercell of 160 sites with one k-point away from Γ, Gaussian smearing of 0.01 eV and no symmetry, at 0 K and without vibrations, dispersion or spin–orbit coupling. Each charge starts from its own lowest site, structure and spin, which a search of many sites, rebonded shapes and random moves had found in r²SCAN and HSE06, without strain and with an older build. HSE06 relaxed the atoms to 0.005 eV/Å without strain, and to 0.01 at each strain of the series. DD-r²SCAN and r²SCAN each moved the atoms again, without strain. Each method has its own lattice and elastic constants, and its cutoff's middle is 390 eV in HSE06, 450 eV in DD-r²SCAN and 450 eV in r²SCAN. DD-r²SCAN is a dielectric-dependent global hybrid on r²SCAN, whose 15.1% of exact exchange is the inverse of r²SCAN's optical permittivity. G₀W₀ gives only the slope of the host's gap, on r²SCAN's orbitals and lattice and among 6×6×2 k-points. Each relaxed cell was searched for lower electronic states. A strained one starts from the unstrained structure and magnetic order, so another form may come lower under strain. Dipoles come from the stress less the perfect supercell's, averaged over the defect's own symmetry.", "known_error": "Against measurements, and as a share of their mean size, HSE06 missed the volumes of 12 dopants in Si, Ge, GaAs and diamond by 20% on average, the pressure shifts of 16 levels in Si, Ge, GaAs and InP by 19%, and the traceless dipoles of 6 defects in Si and diamond by 26%, with every clear sign right. Most of those levels' shifts are largely the band's own. No other host was checked, and so no oxide or nitride.", "definitions": "Strain and stress are positive in tension. The conventional cell's a lies along x and its b in the plane of x and y, and tensors are listed as xx, yy, zz, yz, xz and xy. The elastic dipole is minus the formation energy's slope in the strain, with the atoms' chemical potentials fixed. The relaxation volume is that energy's slope in the pressure, where 1 Å³ is 6.24 meV/GPa. It's the crystal's change of volume at a fixed number of sites. An atom's listed neighbours are only its nearest, and may leave out bonds that are over about a tenth longer. Under biaxial strain the crystal is a film on the named plane with a free face, and under uniaxial stress a bar along the named direction with free sides, both by linear elasticity. Slopes are for the printed orientation under each equivalent plane or direction. The series takes at each sign the one that lowers the energy most, as if the defect could turn. The values hold only for the printed form and its copies under the host's symmetry. Any form on an unlike site or along an unlike bond (basal instead of along c, or the reverse) wasn't strained, though it can lie close in energy and have slopes of the other sign.", "notes": [], "host_crystal": {"space_group": "P6_3mc", "a_b_c_Å": {"HSE06": [3.073, 3.073, 10.056], "DD-r²SCAN": [3.069, 3.069, 10.048], "r²SCAN": [3.078, 3.078, 10.077]}, "volume_per_atom_Å3": {"HSE06": 10.28, "DD-r²SCAN": 10.25, "r²SCAN": 10.33}, "bulk_modulus_GPa": {"HSE06": 233, "DD-r²SCAN": 235, "r²SCAN": 227}, "elastic_constants_in_HSE06_GPa": {"C11": 528, "C12": 115, "C13": 58, "C33": 577, "C44": 171, "C66": 207}, "band_gap_eV": {"HSE06": 3.15, "DD-r²SCAN": 3.51, "r²SCAN": 2.61}, "gap_under_pressure_meV_per_GPa": {"HSE06": 2.4, "DD-r²SCAN": 3.0, "r²SCAN": 2.2, "G₀W₀": 4.4}}, "states": [{"charge": 0, "net_spin_μB": 0, "structure_in_HSE06": {"point_group_within_0.1_Å": "m", "in_words": "One P has 4 C at 1.77 to 1.82 Å, and lies on a site of Si, which in the perfect crystal has 4 neighbours at a mean 1.88 Å. One Ga has 4 C at 1.99 to 2.03 Å, and lies on a site of Si, which in the perfect crystal has 4 neighbours at a mean 1.89 Å.", "nearest_atoms_Å": ["P -0.78 -0.45 -1.25", "Ga 0.78 0.45 1.25", "C -0.85 -0.49 0.52", "C 0.71 -1.30 -1.86", "C -2.26 -1.30 -1.88", "C -0.77 1.26 -1.86", "C 2.40 -0.49 0.59", "C 0.77 2.32 0.59", "C 0.77 0.44 3.25"]}, "Bader_charges_and_volumes_in_HSE06": "P +2.61 e and 6.1 Å³; Ga +1.34 e and 9.7 Å³; the perfect host's C -2.86 e and 16.3 Å³; the perfect host's Si +2.86 e and 4.3 Å³", "elastic_dipole_eV": {"HSE06": [2.2, 2.4, 2.3, 0.2, 0.4, -0.1], "DD-r²SCAN": [2.2, 2.3, 2.3, 0.2, 0.4, -0.1], "r²SCAN": [2.2, 2.3, 2.3, 0.2, 0.3, -0.1]}, "relaxation_volume_Å3": {"HSE06": 1.6, "DD-r²SCAN": 1.5, "r²SCAN": 1.6}, "slopes_of_the_formation_energy": {"meV_per_%_of_biaxial_strain": {"(0 0 1)": {"HSE06": -41, "DD-r²SCAN": -40, "r²SCAN": -41}}, "meV_per_%_of_strain_under_uniaxial_stress": {"[1 0 0], [1 1 0]": {"HSE06": -15, "DD-r²SCAN": -15, "r²SCAN": -15}, "[0 1 0]": {"HSE06": -18, "DD-r²SCAN": -18, "r²SCAN": -18}}}}], "agreement_of_the_methods": "Each of the defect's volumes and slopes has 3 methods. Of the 4 that aren't close to zero, they agree on every sign, and their range is a median 2% of the largest size.", "series_in_HSE06": {"hydrostatic_pressure": {"volume_change_%": [-1.5, 0.0, 1.5], "pressure_GPa": [3.6, 0.0, -3.38], "band_gap_eV": [3.154, 3.146, 3.137], "charge_0": {"change_in_formation_energy_meV": [35, 0, -34], "mean_distance_from_P_to_its_4_nearest_C_Å": [1.799, 1.808, 1.817], "mean_distance_from_Ga_to_its_4_nearest_C_Å": [1.987, 1.998, 2.008]}}, "biaxial_strain_on_(0 0 1)": {"strain_%": [-2.0, -1.0, 0.0, 1.0, 2.0], "stress_GPa": [-13.71, -6.58, 0.0, 6.06, 11.62], "volume_change_per_unit_strain": 1.8, "band_gap_eV": [2.986, 3.073, 3.146, 3.145, 3.042], "charge_0": {"change_in_formation_energy_meV": [80, 41, 0, -42, -85], "mean_distance_from_P_to_its_4_nearest_C_Å": [1.786, 1.797, 1.808, 1.819, 1.83], "mean_distance_from_Ga_to_its_4_nearest_C_Å": [1.973, 1.985, 1.998, 2.01, 2.023]}}, "uniaxial_stress_along_[1 0 0]_unless_another_is_named": {"strain_%": [-1.0, 0.0, 1.0], "stress_GPa": [-5.12, 0.0, 4.87], "volume_change_per_unit_strain": 0.71, "band_gap_eV": [3.04, 3.146, 3.068], "charge_0": {"direction": ["[1 0 0]", null, "[0 1 0]"], "change_in_formation_energy_meV": [15, 0, -19], "mean_distance_from_P_to_its_4_nearest_C_Å": [1.804, 1.808, 1.812], "mean_distance_from_Ga_to_its_4_nearest_C_Å": [1.993, 1.998, 2.003]}}}, "run_times": ["HSE06 relaxation and search for lower states of the perfect supercell, in the DFT code (160 atoms): 23 s on one H100.", "HSE06 relaxation and search for lower states, in the DFT code (160 atoms): 21 s on one H100.", "HSE06 relaxations and searches for lower states under strain of the perfect supercell, in the DFT code, 4 runs (160 atoms): 32 to 58 s each on one H200.", "HSE06 relaxations and searches for lower states under strain, in the DFT code (160 atoms): 109 s on one H100.", "DD-r²SCAN relaxation and search for lower states of the perfect supercell, in the DFT code (160 atoms): 25 s on one H200.", "DD-r²SCAN relaxation and search for lower states, in the DFT code (160 atoms): 25 s on one H100.", "r²SCAN relaxation and search for lower states of the perfect supercell, in the DFT code (160 atoms): 68 s on 8 vCPUs (AMD EPYC).", "r²SCAN relaxation and search for lower states, in the DFT code (160 atoms): 98 s on 8 vCPUs (AMD EPYC 9755)."]}